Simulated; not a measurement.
{"material": "Pmmn Ag₃Sn(100) on F-43m InP(110)", "family": "metals on semiconductors and insulators", "design": {"substrate": "InP", "film": "Ag3Sn", "fit": 1}, "method": "One abrupt interface between two stoichiometric slabs in vacuum, at 0 K, with the film strained to the substrate. Indices are on the axes of each space group's standard setting. Each crystal was relaxed beforehand in r²SCAN+rVV10 in VASP. The learned potential PET-MAD ranked its faces and endings, and with D3 chose the arrangement, and but for magnetic metals and some other magnets set the film's thinning and inner displacements and each slab's far face, which DFT holds as they are. r²SCAN+rVV10 in our DFT code (PAW, 480 eV, dipole correction) relaxed up to 6 Å on each side of the interface, and the same atoms of each slab alone, for up to three pairs of endings. The values are those of the pair with the highest work of separation less the cost of its two cuts, which is the potential's less what the bare slabs gain in DFT. Band edges are those of the unstrained bulk crystals in HSE06, plus any spin–orbit shift from r²SCAN in VASP, lined up by the atoms' potentials in each slab's middle, and followed to the interface along any field there.", "check_against_measurements": {"summary": "The barriers were compared with published measurements on 249 pairs, whatever face was measured and with a pair's two barriers related by its measured gap, and were 0.45 eV off for electrons and 0.53 for holes (root mean square), with the largest misses on wide gaps. Their differences between two substrates under one metal beat predicting none, though for electrons only narrowly without the gaps of over 5 eV, but those between two metals on one substrate didn't: they were 0.44 eV off against 0.38, though 70% of those measured at 0.2 eV or more had the right sign. The works were compared with those of 62 pairs, mostly from liquid drops on ceramics or glass and then raised by 28% (the median by which the solid metals' calculated surface energies exceed their liquids' measured surface tensions), and were 0.76 J/m² too high on average, most of all on nitrides, SiC and diamond, and their differences were worse than predicting none (1.04 against 0.54 J/m²). The dipole is unchecked. Where two metals' barriers were calculated to differ by 0.65 eV or more, the measured difference was typically a third of that, so a ranking of metals is the calculation's, and may not hold in real contacts. The 25 electron barriers that were calculated at 0.6 eV or less, with 1.5 eV or more for holes, were 0.5 eV too low on average. About a fifth of the library was added after this comparison: most of its magnets, ordered alloys and semimetals, every crystal of over 24 atoms, and those with Pr, Nd or a noble gas. Eleven electron barriers with those metals, seven of them Cr's, were then 0.77 eV off, or 0.43 without Cr on BN, which was 2.2 eV too low. Three more were stopped unfinished.", "properties": {"electron barrier": {"bar": "missed, with an error in a change of substrate of 0.63 eV, against a bar of 0.40 and 1.31 for predicting no change", "least_change_taken_as_resolved": "0.65 eV"}, "hole barrier": {"bar": "missed, with an error in a change of substrate of 0.80 eV, against a bar of 0.40 and 1.71 for predicting no change", "least_change_taken_as_resolved": "0.8 eV"}}, "failed": {"a barrier's change between two metals on one substrate": "an error of 0.44 eV, against a bar of 0.40 and 0.38 for predicting no change", "work of separation": "an error in a change of 1.04 J/m², against a bar of 0.45 and 0.54 for predicting no change"}}, "warnings": ["Nothing tests how far the two crystals would react in time, or whether this interface could be grown. Other faces, endings or oxygen contents can give very different values."], "caution": "Some of these results are doubtful; see the notes after them.", "substrate": {"formula": "InP", "space_group": "F-43m", "lattice_lengths_A": [5.886, 5.886, 5.886], "face": "(110)", "cells_in_the_ending": 1, "outer_planes_before_relaxing": "InP, InP at 2.1 Å", "on_the_relaxed_bare_face": "each element's outermost atom lies at a depth of 0.0 Å for P and 0.7 Å for In", "hse06_gap_eV": 1.38, "r2scan_rvv10_gap_without_spin_orbit_coupling_eV": 1.06, "spin_orbit_coupling_included": true, "bare_ionisation_energy_eV": 5.61, "bare_electron_affinity_eV": 4.23}, "film": {"formula": "Ag3Sn", "space_group": "Pmmn", "lattice_lengths_A": [4.764, 6.022, 5.165], "face": "(100)", "cells_in_the_ending": 1, "outer_planes_before_relaxing": "Ag₃Sn, Ag₃Sn at 2.4 Å", "on_the_relaxed_bare_face": "each element's outermost atom lies at a depth of 0.0 Å for Sn and 0.1 Å for Ag", "note": "The lattice lengths are the unstrained crystal's, and the bare levels the strained film's.", "bare_work_function_eV": 4.56}, "fit": "4 cells of Ag₃Sn(100) on 5 of InP(110), with [010] along [001], in 122.5 Å² and 190 atoms; the film is strained by +0.7% and −2.2% in the plane and +1.1% along its normal", "values": {"electron_barrier_eV": 0.43, "hole_barrier_eV": 0.95, "work_of_separation_J_per_m2": 1.0, "shortest_distance_across_A": 2.5, "interface_dipole_eV": -0.1}, "standard_errors": {}, "definitions": {"electron_barrier_eV": "The substrate's conduction edge less the Fermi level.", "hole_barrier_eV": "The Fermi level less the substrate's valence edge.", "work_of_separation_J_per_m2": "The energy to part the interface into two relaxed slabs, with the film still strained.", "shortest_distance_across_A": "The shortest distance between an atom of the substrate and one of the film.", "interface_dipole_eV": "How far joining raises the film's levels against the substrate's, from where a common vacuum level puts them."}, "search": ["the learned potential PET-MAD, with D3's dispersion, relaxed 32 placings, and has a work of separation of 1.11 J/m² for this one", "InP ends, before relaxing and in one cell of its face, in InP, InP at 2.1 Å", "Ag₃Sn ends, before relaxing and in one cell of its face, in Ag₃Sn, Ag₃Sn at 2.4 Å"], "other_endings": [], "bonding": "shortest distance across 2.50 Å (Ag–P, the film's atom first); contacts within 1.17 times their covalent radii and 0.7 Å of both atoms' shortest: Ag–P 7.3 per nm² at 2.50–2.85 Å, Ag–In 5.7 per nm² at 2.76–3.08 Å, Sn–In 2.4 per nm² at 2.92–3.00 Å", "structure": {"cell_A": [[0.0, 5.886, 0.0], [-20.81, 0.0, 0.0], [0.0, 0.0, 48.0]], "symbols": "In P In P In P In P In P In P In P In P In P In P In P In P In P In P In P In P In P In P In P In P In P In P In P In P In P In P In P In P In P In P In P In P In P In P In P In P In P In P In P In P In P In P In P In P In P In P In P In P In P In P In P In P In P In P In P Ag Ag Ag Sn Ag Ag Ag Sn Ag Ag Ag Sn Ag Ag Ag Sn Ag Ag Ag Sn Ag Ag Ag Sn Ag Ag Ag Sn Ag Ag Ag Sn Ag Ag Ag Sn Ag Ag Ag Sn Ag Ag Ag Sn Ag Ag Ag Sn Ag Ag Ag Sn Ag Ag Ag Sn Ag Ag Ag Sn Ag Ag Ag Sn Ag Ag Ag Sn Ag Ag Ag Sn Ag Ag Ag Sn Ag Ag Ag Sn", "substrate_atoms": 110, "positions_from_the_learned_potential_A": [[-16.65, 5.47, 8.04], [-14.57, 4.23, 7.38], [-14.56, 2.93, 9.6], [-16.65, 1.47, 9.7], [-16.65, 5.87, 11.79], [-14.57, 4.38, 11.73], [-14.57, 2.94, 13.84], [-16.65, 1.47, 13.84], [-16.65, 0.0, 15.92], [-14.57, 4.41, 15.92], [-14.57, 2.94, 18.0], [-16.65, 1.47, 18.0], [-16.65, 0.0, 20.08], [-14.57, 4.41, 20.08], [-14.57, 2.94, 22.16], [-16.65, 1.47, 22.16], [-16.65, 5.88, 24.23], [-14.57, 4.4, 24.27], [-14.6, 2.91, 26.35], [-16.68, 1.45, 26.32], [-16.74, 5.79, 28.33], [-14.63, 4.3, 28.5], [-12.49, 5.47, 8.04], [-10.41, 4.23, 7.38], [-10.4, 2.93, 9.6], [-12.48, 1.47, 9.7], [-12.48, 5.87, 11.79], [-10.4, 4.38, 11.73], [-10.41, 2.94, 13.84], [-12.49, 1.47, 13.84], [-12.49, 0.0, 15.92], [-10.41, 4.41, 15.92], [-10.41, 2.94, 18.0], [-12.49, 1.47, 18.0], [-12.49, 0.0, 20.08], [-10.41, 4.41, 20.08], [-10.41, 2.94, 22.16], [-12.49, 1.47, 22.16], [-12.48, 5.87, 24.23], [-10.4, 4.4, 24.28], [-10.38, 2.92, 26.37], [-12.49, 1.47, 26.32], [-12.5, 5.77, 28.3], [-10.36, 4.32, 28.52], [-8.33, 5.47, 8.04], [-6.24, 4.23, 7.38], [-6.24, 2.93, 9.6], [-8.32, 1.47, 9.7], [-8.32, 5.87, 11.79], [-6.24, 4.38, 11.73], [-6.24, 2.94, 13.84], [-8.32, 1.47, 13.84], [-8.32, 0.0, 15.92], [-6.24, 4.41, 15.92], [-6.24, 2.94, 18.0], [-8.32, 1.47, 18.0], [-8.32, 0.0, 20.08], [-6.24, 4.41, 20.08], [-6.24, 2.94, 22.16], [-8.32, 1.47, 22.16], [-8.33, 5.88, 24.23], [-6.27, 4.4, 24.26], [-6.24, 2.96, 26.37], [-8.3, 1.46, 26.33], [-8.24, 5.8, 28.34], [-6.08, 4.32, 28.53], [-4.16, 5.47, 8.04], [-2.08, 4.23, 7.38], [-2.08, 2.93, 9.6], [-4.16, 1.47, 9.7], [-4.16, 5.87, 11.79], [-2.08, 4.38, 11.73], [-2.08, 2.94, 13.84], [-4.16, 1.47, 13.84], [-4.16, 0.0, 15.92], [-2.08, 4.41, 15.92], [-2.08, 2.94, 18.0], [-4.16, 1.47, 18.0], [-4.16, 0.0, 20.08], [-2.08, 4.41, 20.08], [-2.08, 2.94, 22.16], [-4.16, 1.47, 22.16], [-4.18, 5.86, 24.2], [-2.08, 4.43, 24.21], [-2.08, 2.93, 26.26], [-4.17, 1.51, 26.22], [-4.07, 0.02, 28.23], [-2.08, 4.35, 28.33], [-0.0, 5.47, 8.04], [-18.73, 4.23, 7.38], [-18.73, 2.93, 9.6], [-20.81, 1.47, 9.7], [-20.81, 5.87, 11.79], [-18.73, 4.38, 11.73], [-18.73, 2.94, 13.84], [0.0, 1.47, 13.84], [0.0, 0.0, 15.92], [-18.73, 4.41, 15.92], [-18.73, 2.94, 18.0], [0.0, 1.47, 18.0], [0.0, 0.0, 20.08], [-18.73, 4.41, 20.08], [-18.73, 2.94, 22.16], [0.0, 1.47, 22.16], [-20.79, 5.86, 24.2], [-18.71, 4.4, 24.26], [-18.74, 2.95, 26.36], [-20.81, 1.5, 26.22], [-0.09, 0.02, 28.23], [-18.88, 4.32, 28.51], [-12.53, 4.4, 40.4], [-15.09, 5.88, 40.36], [-15.09, 2.92, 40.36], [-12.51, 1.46, 40.62], [-15.99, 1.46, 38.0], [-13.37, 0.02, 38.01], [-13.36, 2.9, 38.01], [-15.95, 4.4, 37.98], [-12.53, 4.4, 35.58], [-15.08, 5.87, 35.58], [-15.08, 2.93, 35.58], [-12.5, 1.45, 35.58], [-15.95, 1.48, 33.15], [-13.37, 5.89, 33.18], [-13.41, 2.9, 33.19], [-15.96, 4.4, 33.18], [-12.49, 4.35, 30.92], [-15.04, 0.01, 30.84], [-15.03, 2.94, 30.62], [-12.49, 1.48, 30.75], [-17.73, 4.4, 40.4], [-20.29, 5.88, 40.36], [-20.29, 2.92, 40.36], [-17.72, 1.46, 40.62], [-0.38, 1.46, 38.0], [-18.57, 0.02, 38.01], [-18.57, 2.9, 38.01], [-0.35, 4.4, 37.98], [-17.73, 4.4, 35.58], [-20.28, 5.87, 35.58], [-20.28, 2.93, 35.58], [-17.7, 1.45, 35.58], [-0.39, 1.51, 33.21], [-18.55, 5.88, 33.19], [-18.63, 2.88, 33.16], [-0.32, 4.4, 33.12], [-17.68, 4.37, 30.88], [-20.24, 0.19, 30.92], [-20.19, 3.03, 30.52], [-17.62, 1.49, 30.71], [-2.13, 4.4, 40.4], [-4.69, 5.88, 40.36], [-4.68, 2.92, 40.36], [-2.11, 1.46, 40.62], [-5.58, 1.46, 38.0], [-2.96, 0.02, 38.01], [-2.96, 2.9, 38.01], [-5.55, 4.4, 37.98], [-2.12, 4.4, 35.58], [-4.67, 5.87, 35.58], [-4.67, 2.93, 35.58], [-2.1, 1.45, 35.58], [-5.58, 1.5, 33.2], [-2.91, 5.85, 33.15], [-3.01, 2.85, 33.1], [-5.5, 4.4, 33.2], [-2.12, 4.26, 30.84], [-4.7, 0.1, 30.93], [-4.78, 2.95, 30.5], [-2.11, 1.42, 30.53], [-7.33, 4.4, 40.4], [-9.89, 5.88, 40.36], [-9.89, 2.92, 40.36], [-7.31, 1.46, 40.62], [-10.79, 1.46, 38.0], [-8.17, 0.02, 38.01], [-8.16, 2.9, 38.01], [-10.75, 4.4, 37.98], [-7.32, 4.4, 35.58], [-9.88, 5.87, 35.58], [-9.88, 2.93, 35.58], [-7.3, 1.45, 35.58], [-10.75, 1.48, 33.15], [-8.14, 5.87, 33.18], [-8.21, 2.9, 33.15], [-10.74, 4.4, 33.24], [-7.31, 4.36, 30.88], [-9.89, 5.88, 30.86], [-9.93, 2.93, 30.62], [-7.37, 1.48, 30.73]], "relaxed_positions_A": [[-16.65, 5.47, 8.04], [-14.57, 4.23, 7.38], [-14.56, 2.93, 9.6], [-16.65, 1.47, 9.7], [-16.65, 5.87, 11.79], [-14.57, 4.38, 11.73], [-14.57, 2.94, 13.84], [-16.65, 1.47, 13.84], [-16.65, 0.0, 15.92], [-14.57, 4.41, 15.92], [-14.57, 2.94, 18.0], [-16.65, 1.47, 18.0], [-16.65, 0.0, 20.08], [-14.57, 4.41, 20.08], [-14.57, 2.94, 22.16], [-16.65, 1.47, 22.16], [-16.64, 5.88, 24.23], [-14.57, 4.39, 24.27], [-14.6, 2.91, 26.36], [-16.68, 1.46, 26.32], [-16.76, 5.8, 28.34], [-14.65, 4.32, 28.5], [-12.49, 5.47, 8.04], [-10.41, 4.23, 7.38], [-10.4, 2.93, 9.6], [-12.48, 1.47, 9.7], [-12.48, 5.87, 11.79], [-10.4, 4.38, 11.73], [-10.41, 2.94, 13.84], [-12.49, 1.47, 13.84], [-12.49, 0.0, 15.92], [-10.41, 4.41, 15.92], [-10.41, 2.94, 18.0], [-12.49, 1.47, 18.0], [-12.49, 0.0, 20.08], [-10.41, 4.41, 20.08], [-10.41, 2.94, 22.16], [-12.49, 1.47, 22.16], [-12.48, 5.87, 24.23], [-10.4, 4.39, 24.28], [-10.39, 2.92, 26.39], [-12.49, 1.47, 26.31], [-12.52, 5.79, 28.31], [-10.36, 4.34, 28.53], [-8.33, 5.47, 8.04], [-6.24, 4.23, 7.38], [-6.24, 2.93, 9.6], [-8.32, 1.47, 9.7], [-8.32, 5.87, 11.79], [-6.24, 4.38, 11.73], [-6.24, 2.94, 13.84], [-8.32, 1.47, 13.84], [-8.32, 0.0, 15.92], [-6.24, 4.41, 15.92], [-6.24, 2.94, 18.0], [-8.32, 1.47, 18.0], [-8.32, 0.0, 20.08], [-6.24, 4.41, 20.08], [-6.24, 2.94, 22.16], [-8.32, 1.47, 22.16], [-8.33, 5.88, 24.24], [-6.26, 4.4, 24.26], [-6.24, 2.97, 26.38], [-8.3, 1.46, 26.33], [-8.23, 5.82, 28.36], [-6.07, 4.34, 28.53], [-4.16, 5.47, 8.04], [-2.08, 4.23, 7.38], [-2.08, 2.93, 9.6], [-4.16, 1.47, 9.7], [-4.16, 5.87, 11.79], [-2.08, 4.38, 11.73], [-2.08, 2.94, 13.84], [-4.16, 1.47, 13.84], [-4.16, 0.0, 15.92], [-2.08, 4.41, 15.92], [-2.08, 2.94, 18.0], [-4.16, 1.47, 18.0], [-4.16, 0.0, 20.08], [-2.08, 4.41, 20.08], [-2.08, 2.94, 22.16], [-4.16, 1.47, 22.16], [-4.18, 5.86, 24.21], [-2.09, 4.43, 24.21], [-2.08, 2.95, 26.27], [-4.17, 1.53, 26.22], [-4.07, 0.07, 28.24], [-2.07, 4.41, 28.32], [-0.0, 5.47, 8.04], [-18.73, 4.23, 7.38], [-18.73, 2.93, 9.6], [-20.81, 1.47, 9.7], [-20.81, 5.87, 11.79], [-18.73, 4.38, 11.73], [-18.73, 2.94, 13.84], [0.0, 1.47, 13.84], [0.0, 0.0, 15.92], [-18.73, 4.41, 15.92], [-18.73, 2.94, 18.0], [0.0, 1.47, 18.0], [0.0, 0.0, 20.08], [-18.73, 4.41, 20.08], [-18.73, 2.94, 22.16], [0.0, 1.47, 22.16], [-20.79, 5.86, 24.2], [-18.71, 4.41, 24.25], [-18.73, 2.96, 26.36], [-20.81, 1.53, 26.2], [-0.07, 0.07, 28.22], [-18.9, 4.33, 28.51], [-12.52, 4.4, 40.4], [-15.07, 5.88, 40.37], [-15.07, 2.92, 40.36], [-12.5, 1.46, 40.62], [-15.97, 1.46, 38.0], [-13.35, 0.02, 38.01], [-13.35, 2.9, 38.01], [-15.94, 4.4, 37.98], [-12.51, 4.4, 35.58], [-15.06, 5.87, 35.58], [-15.06, 2.93, 35.58], [-12.49, 1.45, 35.58], [-15.93, 1.49, 33.18], [-13.36, 5.88, 33.19], [-13.41, 2.9, 33.18], [-15.97, 4.4, 33.2], [-12.5, 4.35, 30.92], [-15.05, 0.01, 30.84], [-15.04, 2.94, 30.63], [-12.47, 1.47, 30.79], [-17.72, 4.4, 40.4], [-20.28, 5.88, 40.37], [-20.27, 2.92, 40.36], [-17.7, 1.46, 40.62], [-0.36, 1.46, 38.0], [-18.55, 0.02, 38.01], [-18.55, 2.9, 38.01], [-0.33, 4.4, 37.98], [-17.71, 4.4, 35.58], [-20.26, 5.87, 35.58], [-20.26, 2.93, 35.58], [-17.69, 1.45, 35.58], [-0.36, 1.49, 33.23], [-18.56, 5.87, 33.18], [-18.62, 2.87, 33.18], [-0.32, 4.38, 33.12], [-17.7, 4.34, 30.87], [-20.26, 0.16, 30.91], [-20.21, 2.99, 30.53], [-17.61, 1.46, 30.76], [-2.11, 4.4, 40.4], [-4.67, 5.88, 40.37], [-4.67, 2.92, 40.36], [-2.09, 1.46, 40.62], [-5.57, 1.46, 38.0], [-2.95, 0.02, 38.01], [-2.94, 2.9, 38.01], [-5.53, 4.4, 37.98], [-2.1, 4.4, 35.58], [-4.66, 5.87, 35.58], [-4.66, 2.93, 35.58], [-2.08, 1.45, 35.58], [-5.56, 1.49, 33.2], [-2.9, 5.83, 33.16], [-3.02, 2.85, 33.1], [-5.5, 4.39, 33.23], [-2.12, 4.25, 30.81], [-4.7, 0.07, 30.94], [-4.78, 2.92, 30.5], [-2.13, 1.39, 30.67], [-7.31, 4.4, 40.4], [-9.87, 5.88, 40.37], [-9.87, 2.92, 40.36], [-7.29, 1.46, 40.62], [-10.77, 1.46, 38.0], [-8.15, 0.02, 38.01], [-8.14, 2.9, 38.01], [-10.73, 4.4, 37.98], [-7.31, 4.4, 35.58], [-9.86, 5.87, 35.58], [-9.86, 2.93, 35.58], [-7.28, 1.45, 35.58], [-10.73, 1.48, 33.15], [-8.14, 5.85, 33.2], [-8.21, 2.9, 33.15], [-10.73, 4.4, 33.27], [-7.31, 4.33, 30.87], [-9.87, 5.88, 30.87], [-9.92, 2.92, 30.62], [-7.35, 1.45, 30.79]], "largest_force_eV_per_A": 0.032}, "notes_on_the_results": {"known_limit": "Against measurements of liquid metals on crystals with a gap, this method's works of separation did worse than predicting no change. They are those of ideal, clean faces, and can be many times the measured ones, above all on diamond, SiC and nitrides. Our DFT code often warns that a k-mesh, which is shifted off Γ, lacks the crystal's symmetry. For 107 bulk crystals with that warning, the HSE06 gaps were within 0.1 eV of VASP's. Its effect on the slabs is untested. "}, "run_times": ["structure search with the learned potential PET-MAD and D3 (190 atoms): 410 s on 16 vCPUs (AMD EPYC).", "r²SCAN+rVV10 potentials and edges of a bulk crystal in our DFT code (2 atoms): 13 s on 16 vCPUs (Intel Xeon).", "HSE06 band edges of a bulk crystal in our DFT code (2 atoms): 19 s on 16 vCPUs (Intel Xeon).", "r²SCAN+rVV10 relaxation of a slab in our DFT code (190 atoms): 380 s on 60 vCPUs (AMD EPYC).", "r²SCAN+rVV10 single point of a slab in our DFT code (190 atoms): 371 s on 60 vCPUs (Intel Xeon).", "r²SCAN+rVV10 relaxation of a slab in our DFT code, 2 runs (80 to 110 atoms): 126 to 331 s each on 16 vCPUs (AMD EPYC).", "r²SCAN+rVV10 single point of a slab in our DFT code, 2 runs (80 to 110 atoms): 117 to 126 s each on 16 vCPUs (AMD EPYC)."]}